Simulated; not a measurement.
{"title": "Diffusion of Ru through C49 TiSi₂, as an interstitial", "series": ["Guests in C49 TiSi₂, between the sites", "Ru in silicides, between the sites"], "method": "Plane-wave PAW DFT in our DFT code, in a neutral periodic cell of the ideal crystal, of fixed size, at 0 K, with no zero-point energy or spin–orbit coupling. The learned potentials PET-MAD-S 1.6 and PET-OMat-S 1.0 proposed starting structures, and give none of the values. r²SCAN relaxed them with quicker settings: a 2×2×2 k-mesh, a smearing of 0.2 eV, coarser grids, larger cores for a host's late metals, and plane waves that fade out around 390 eV. r²SCAN's energies are single points at those structures, on a 5×5×5 mesh (interpolated from a coarser one) with that cutoff at 450 eV and a search for lower electronic and magnetic states, and are extrapolated from a smearing of 0.1 eV to none. PBEsol, RPBE and optB86b-vdW gave single points on the coarse mesh, with spin only where r²SCAN has moments and with those structures stretched to each one's own lattice, and take r²SCAN's correction for the mesh.", "search": "As the barrier was high, each potential led a search of its own. In the one that is kept, the potential found 16 forms and tried 87 paths between them. Over both, r²SCAN made 52 relaxations, screened the saddles that could matter by single points, and made 44 climbing-image elastic bands, from bent starts. No saddle's vibrations were calculated. The search lets the guest push out a host atom that stays near, but adds no other defect to the ideal crystal. This is diffusion through the perfect lattice, while in a real film grain boundaries are often much faster.", "definitions": "The migration barrier is the highest saddle of the lowest path found on which the guest can travel without end, over the defect's lowest form. The highest saddle over the guest's own element is the solution energy plus the barrier. The guest comes from hexagonal close-packed Ru. A relaxation volume is by how much the defect would swell the crystal at a fixed shape (which the bulk modulus also assumes), and directions are on the conventional cell's three axes.", "known_errors": "Interstitials' barriers in compounds haven't been checked against measurements. In tests, a final mesh 1.6 times as dense moved 9 barriers by 0.01 eV on average (0.4% of their size, and 0.03 eV at most), and 21 vacancies' formation energies by 0.03 eV on average (1.4% of their size, and 0.13 eV at most). Cells of twice the size moved 14 barriers by 0.09 eV on average (3.0% of their size, and 0.39 eV at most), and 12 vacancies' formation energies by 0.07 eV on average (2.3% of their size, and 0.29 eV at most). VASP in our DFT code's place moved 7 barriers by 0.01 eV on average (0.3% of their size, and 0.02 eV at most), and 4 vacancies' formation energies by 0.01 eV on average (0.3% of their size, and 0.02 eV at most). The search can miss a lower path or form. Of 53 routes that a test searched again, twice as hard and with other potentials, 4 ended with a saddle or a resting form over 0.1 eV lower, and 2 with one that much higher, by up to 23% of the barrier. ", "host": {"name": "C49 TiSi₂", "structure": "ZrSi₂ type (C49)", "space_group": "Cmcm (63)", "r²SCAN lattice constants, Å": [3.527, 13.514, 3.565], "r²SCAN bulk modulus, GPa": 139, "supercell": "120 sites, at least 13.2 Å from their images", "formation energy, eV per atom": {"r²SCAN": -0.55, "PBEsol": -0.67, "RPBE": -0.52, "optB86b-vdW": -0.57}, "r²SCAN mean Bader charges, e": {"Ti": 1.25, "Si": -0.62}, "r²SCAN chemical potentials, in eV from the pure elements'": {"Ti-rich (where Si vacancies cost nothing)": {"Ti": -0.25, "Si": -0.71}, "Si-rich": {"Ti": -1.66, "Si": 0.0}}}, "values": {"migration barrier, eV": {"r²SCAN": 3.34, "PBEsol": 3.23, "RPBE": 3.12, "optB86b-vdW": 3.2}, "solution energy, eV": {"r²SCAN": 0.79, "PBEsol": 1.16, "RPBE": 0.74, "optB86b-vdW": 1.0}, "highest saddle over the guest's own element, eV": {"r²SCAN": 4.13, "PBEsol": 4.4, "RPBE": 3.85, "optB86b-vdW": 4.19}, "directions": "That barrier is for travel along [1 0 0] or any equivalent.", "migration barrier within the (0 1 0) plane or any equivalent (an upper bound), eV": {"r²SCAN": 3.49, "PBEsol": 3.32, "RPBE": 3.22, "optB86b-vdW": 3.3}, "migration barrier in all three dimensions (an upper bound), eV": {"r²SCAN": 4.71, "PBEsol": 4.51, "RPBE": 4.32, "optB86b-vdW": 4.25}, "agreement": "r²SCAN, PBEsol, RPBE and optB86b-vdW put the migration barrier from 3.12 to 3.34 eV, a spread of 7% of r²SCAN's value."}, "rates": {"about": "Each is log₁₀ of a rate in s⁻¹, as ν exp(−E/kT) with that functional's energy. ν is 5.2 THz, the frequency in a sine-shaped well of the limiting hop's r²SCAN height, length and mass. That leaves out the entropy and the number of equivalent hops, which can add two or more decades, and an error of 0.1 eV is 0.75 decades at 400 °C.", "one interstitial's passages over the highest saddle": {"100 °C": {"r²SCAN": -32.4, "PBEsol": -31.0, "RPBE": -29.4, "optB86b-vdW": -30.5}, "400 °C": {"r²SCAN": -12.3, "PBEsol": -11.5, "RPBE": -10.6, "optB86b-vdW": -11.2}, "800 °C": {"r²SCAN": -3.0, "PBEsol": -2.5, "RPBE": -1.9, "optB86b-vdW": -2.3}}}, "the lowest form, in r²SCAN": {"form": "The guest lies off the sites, 1.87 Å from the nearest.", "guest's nearest atoms' distances, Å": {"Si": [2.2, 2.22, 2.22, 2.23, 2.23], "Ti": [2.79]}, "guest's Bader charge, e": -2.79, "guest's Bader volume, Å³": 20.6, "guest's moment, μB": 0.0, "relaxation volume, Å³": 25.2, "atoms around the guest (x y z from it, Å)": "Si 0.00 2.20 0.00; Si 2.08 -0.78 0.00; Si -2.08 -0.78 0.00; Si 0.00 -0.81 -2.08; Si 0.00 -0.81 2.08; Ti 0.00 -2.79 0.00; Ti 1.79 1.27 -1.83; Ti -1.79 1.27 -1.83; Ti 1.79 1.27 1.83; Ti -1.79 1.27 1.84"}, "the highest saddle, in r²SCAN": {"on a hop in which": "an atom of Si moves 1.84 Å and an atom of Si moves 1.82 Å", "guest's nearest atoms' distances, Å": {"Si": [2.24, 2.27, 2.37, 2.47, 2.55, 2.59], "Ti": [2.68, 2.71, 2.82]}, "guest's moment, μB": 0.0, "relaxation volume, Å³": 25.5, "atoms around the guest (x y z from it, Å)": "Si -2.06 0.61 0.65; Si -0.75 -0.78 1.99; Si 1.62 -0.12 -1.72; Si 1.64 -0.08 1.84; Si -1.87 -0.13 -1.73; Si 1.45 2.14 0.11; Ti -0.26 1.98 -1.78; Ti 1.62 -2.17 0.14; Ti -0.24 1.95 2.02; Ti -2.00 -2.14 0.13; Si -0.19 -2.48 -1.63; Si 3.35 -0.10 0.10; Si -1.96 2.83 0.10; Si -0.18 -0.09 -3.49"}, "path": {"about": "Energies here are r²SCAN's with the quicker settings, over form A, which is the lowest with the final ones. These hops can be repeated without end, and each round advances the guest by 3.53 Å along [1 0 0] on average.", "forms": {"A": {"energy, eV": 0.0, "form": "The guest lies off the sites, 1.87 Å from the nearest."}, "B": {"energy, eV": 2.46, "form": "The guest is on a site of Si, 0.4 Å from its centre. An atom of Si (2.2 Å from the guest) lies off the sites, 2.16 Å from an atom of Si."}, "C": {"energy, eV": 2.28, "form": "The guest is on a site of Si, 0.39 Å from its centre. An atom of Si (2.2 Å from the guest) lies off the sites, 2.17 Å from an atom of Si."}}, "hops": [{"from": "A", "to": "B", "in which": "the guest moves 2.08 Å and an atom of Si moves 1.76 Å", "top, eV": 3.13}, {"from": "B", "to": "C", "in which": "an atom of Si moves 1.84 Å and an atom of Si moves 1.82 Å", "top, eV": 3.33}, {"from": "C", "to": "B", "in which": "an atom of Si moves 1.84 Å and an atom of Si moves 1.82 Å", "top, eV": 3.33}, {"from": "B", "to": "A", "in which": "the guest moves 2.08 Å and an atom of Si moves 1.76 Å", "top, eV": 3.13}]}, "run_times": ["r²SCAN relaxation of the perfect supercell, in our DFT code (120 atoms): 64 s on 16 vCPUs (AMD EPYC).", "r²SCAN single points at the full cutoff, on the fine mesh with a search for lower electronic states, and on the coarse mesh, in our DFT code, 6 runs (120 to 121 atoms): 28 to 39 s each on one H100.", "single points in PBEsol, RPBE, optB86b-vdW, in our DFT code, 2 runs (120 to 121 atoms): 9 to 26 s each on one H100.", "relaxations of a reference crystal or molecule in each functional, in our DFT code, 8 runs (2 to 8 atoms): 6 to 66 s each on 8 vCPUs (AMD EPYC).", "a search for forms and paths with the learned potential PET-OMat-S 1.0, which only proposes structures (121 atoms): 1,549 s on 8 vCPUs (AMD EPYC).", "a stretch of the search for the lowest path, which is many r²SCAN relaxations and elastic bands, in our DFT code, 2 runs (121 atoms): 510 to 567 s each on one H100.", "a search for forms and paths with the learned potential PET-MAD-S 1.6, which only proposes structures (121 atoms): 6,923 s on 8 vCPUs (AMD EPYC)."]}